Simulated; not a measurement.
{"property": "local vibrational modes of a defect", "host": "β-Ga₂O₃", "formula": "Ga2O3", "defect": "a vacancy of Ga paired with an interstitial H", "symbol": "v_Ga–H_i", "charge": "-2", "space_group_of_the_host": "C2/m", "series": ["Local modes of an interstitial H paired with another defect, in β-Ga₂O₃", "Local modes of v_Ga–H_i in β-Ga₂O₃, by charge", "Local modes of v_Ga–H_i(-2) across hosts"], "method": "Every value is calculated by DFT, and not measured, in the plane-wave PAW program VASP 6.6.1, and is in the meta-GGA r²SCAN unless it's under another method's name. The cell has 80 sites, on the lattice of r²SCAN in our DFT code, with one mean-value k-point, a cutoff of 500 eV and the PAW files Ga_d_GW, H_GW and O_GW_new. Its charge has a uniform background, and its forces no correction for that. Each run began with a rough one in PBEsol, from neutral atoms, whose mismatch in charge can set off a BRMIX warning there. The form and spin that it starts from were the lowest at this charge in HSE06, in a search of many sites, shapes and spins in our DFT code, on an earlier build, in which this charge is stable for some Fermi levels. That leaves out states whose carrier spreads into the host's bands. Such a search misses a lower form in about 4% of cases. r²SCAN relaxed that start, and moved the light atom (H#1) by ±0.02 Å along three axes. The other force constants began as the perfect supercell's in r²SCAN, with guessed springs for new bonds. Those that a local mode needs were then calculated, by further moves along it, until at least 95% of it lay along calculated moves. That analysis is by our own code. To compare methods, the screened hybrid HSE06 and the GGAs PBEsol and RPBE were each set to relax the defect in that cell, and to move it there along the highest of those modes, up to three (only the highest of a degenerate set), allowing for a small change in their shape. All keep that one lattice. Each method's own would change its values. A stretch's anharmonic levels solve Schrödinger's equation on r²SCAN's curve along that mode alone. That leaves out its coupling to bends, rotation and the neighbours' own motion, which matters most for H between two atoms or in a strong hydrogen bond. There is no dispersion term, spin–orbit coupling, temperature or zero-point expansion of the lattice.", "lab_check": "For modes of H, r²SCAN passed a check against 43 measured lines, mostly stretches, in Si, Ge, III–V and II–VI compounds and oxides. Taking the anharmonic fundamental where one is given, it was 3.3% off on average and 12% at worst, and its changes between defects in one host were 15% off, with the right sign in all 61 that were over 3%. Ten of those stretches have only a harmonic value, which was 5% too high on average. With the same anharmonic shifts, HSE06 was about 4% off (mostly too high), PBEsol 6% (mostly too low) and RPBE 3%. Over both H and heavier atoms, 45 isotope shifts were 4.6% off. Most of the measured lines were read in abstracts, reviews and tables, and no mode in a gap of the host's bands was among them.", "known_error": "In 95 defects in oxides, nitrides and other crystals with wide gaps, a cell of about twice this size changed local modes by 0.5% on average and 2.6% at most, but for one that relaxed otherwise. A 2×2×2 k-mesh changed those of about 120 defects by 0.2% on average and 3% at most. Harder PAW files at 950 eV changed 115 defects' modes by 0.5% on average and 7% at most. Moving every atom changed three defects' by at most 0.2%. A mode near a band's edge can count as local in one cell and not in another, and one can be missed if it's weakly localised, above all in a gap, or if it lies mostly on a displaced neighbour. Under 1,000 cm⁻¹ HSE06's values, which come from its forces, are now and then rough. ", "definitions": "A local mode here lies outside the perfect crystal's phonon bands (over 1% above their top, or in a gap and 2.5% clear of them), and has at least 30% of its kinetic energy on the light atoms and their neighbours. The defect's other atoms may have modes of their own, which are given apart, and only where they were calculated and lie over 2% above the bands. The point group is that of the atoms within about 3 Å of the defect, to 0.05 Å. Modes that it makes degenerate are given as one, at their mean, since the cell's shape and its k-points can split them, and can lower the point group too. Wavenumbers are harmonic unless they're called anharmonic, and are for each element's commonest isotope. Whether a mode shows in infrared absorption or Raman scattering isn't calculated. A light atom's force constants and own wavenumbers are with every other atom held, along its three principal axes, and aren't lines of a spectrum. Its quartiles are those of the wavenumbers among which its kinetic energy along that axis is shared once all atoms move. Inside the host's bands these are rough, since they rest mostly on the perfect crystal's force constants, and are no sharp lines. A small v is a vacancy.", "structure_in_r²SCAN": {"shape": "One Ga lies between the sites, with 6 O at 1.88 to 2.19 Å. One Ga lies between the sites, with 6 O at 1.95 to 2.04 Å. One H lies between the sites, with 1 O at 0.97 Å. A 4-fold site of Ga is empty, 2.06 Å from the Ga, 1.83 Å from the Ga and 4.49 Å from the H. A 4-fold site of Ga is empty, 4.70 Å from the Ga, 1.78 Å from the Ga and 0.96 Å from the H. A 4-fold site of Ga is empty, 1.57 Å from the Ga, 4.53 Å from the Ga and 6.75 Å from the H.", "point_group": "C1", "atoms_Å": {"H#1": "0.000 0.000 0.000", "O#2": "-0.486 0.054 -0.840", "Ga#3": "-0.193 0.086 5.651", "Ga#4": "0.660 0.105 2.585", "O#5": "0.947 -1.338 1.289"}, "largest_force_left_eV/Å": 0.009}, "electrons_in_r²SCAN": {"net_spin_μB": 0, "least_gap_within_one_spin_at_the_k_point_eV": 3.75, "energies_of_other_net_spins_above_it_unrelaxed_eV": {"2 μB": 3.94}}, "top_of_the_host's_phonon_bands_in_r²SCAN": "809 cm⁻¹, from the force constants of a perfect cell of 170 sites. Those lack the long-range field of the longest longitudinal optical waves, which may lie higher, or in a gap. Without that field a gap among the optical bands can also close, and a mode in it then isn't listed.", "local_modes": [{"r²SCAN_wavenumber_cm⁻¹": 3619, "degeneracy": 1, "lies": "347% above the host's phonon bands", "motion": "It mainly stretches O#2–H#1.", "shares_of_its_kinetic_energy": {"H#1": 0.94, "O#2": 0.06}, "moves_for_a_longest_of_1": {"H#1": "0.48 -0.04 0.87", "O#2": "-0.03 0.00 -0.05"}, "changes_of_bonds_with_those_moves": {"H#1–O#2": 1.06}, "isotopes_in_r²SCAN": [{"change": "D in place of H at H#1", "wavenumber_cm⁻¹": 2634, "shift_cm⁻¹": -984.9, "ratio_of_H's_to_D's": 1.374}, {"change": "¹⁸O in place of ¹⁶O at O#2", "wavenumber_cm⁻¹": 3607, "shift_cm⁻¹": -11.7}], "anharmonic_in_r²SCAN": {"fundamental_cm⁻¹": 3436, "change_from_the_harmonic_%": -5.1, "first_overtone_cm⁻¹": 6679, "fundamental_with_D_cm⁻¹": 2538, "ratio_of_H's_to_D's": 1.354, "change_in_O#2–H#1_in_Å_and_energy_in_eV": ["-0.252 2.919", "-0.126 0.500", "0.000 0.000", "0.126 0.272", "0.252 0.828", "0.378 1.435", "0.505 1.990"]}, "by_method_cm⁻¹": {"r²SCAN": 3619, "HSE06": 3692, "PBEsol": 3410, "RPBE": 3522}, "methods'_range_as_%_of_their_mean": 7.9}, {"r²SCAN_wavenumber_cm⁻¹": 904, "degeneracy": 1, "lies": "12% above the host's phonon bands", "motion": "H#1 moves across its bond to O#2: a bend, or wag.", "shares_of_its_kinetic_energy": {"H#1": 0.82, "O#2": 0.13}, "moves_for_a_longest_of_1": {"H#1": "-0.04 -1.00 -0.04", "O#2": "0.00 0.10 0.00"}, "isotopes_in_r²SCAN": [{"change": "D in place of H at H#1", "no_value": "It then mixes with other modes, or no longer counts as local."}, {"change": "¹⁸O in place of ¹⁶O at O#2", "wavenumber_cm⁻¹": 898, "shift_cm⁻¹": -6.3}], "by_method_cm⁻¹": {"r²SCAN": 904, "HSE06": 935, "PBEsol": 879, "RPBE": 869}, "methods'_range_as_%_of_their_mean": 7.4}], "light_atoms_in_r²SCAN": [{"atom": "H#1", "neighbours_Å": {"O#2": 0.972}, "nearest_N_O_or_F_that_it_faces": "O#5, at 2.09 Å from it and 2.92 Å from O#2, with an angle of 143° at the H", "principal_axes": [{"axis": "-0.48 0.04 -0.87", "force_constant_eV/Å²": 45.8, "own_wavenumber_cm⁻¹": 3514, "quartiles_cm⁻¹": [3620, 3620, 3620]}, {"axis": "0.05 1.00 0.02", "force_constant_eV/Å²": 2.64, "own_wavenumber_cm⁻¹": 844, "quartiles_cm⁻¹": [900, 900, 900]}, {"axis": "0.87 -0.03 -0.48", "force_constant_eV/Å²": 1.57, "own_wavenumber_cm⁻¹": 650, "quartiles_cm⁻¹": [630, 680, 710]}], "harmonic_zero_point_energy_saved_by_D_meV": 88}], "bonds_by_method_Å": {"H#1–O#2": {"r²SCAN": 0.972, "HSE06": 0.968, "PBEsol": 0.989, "RPBE": 0.978}, "H#1···O#5": {"r²SCAN": 2.086, "HSE06": 2.09, "PBEsol": 2.015, "RPBE": 2.023}}, "host_crystal": {"primitive_cell_Å": ["0.0000 3.0398 0.0000", "-1.3888 0.0000 5.6410", "6.1283 -1.5199 0.0022"], "supercell_matrices": {"80 sites": [[-1, 1, -1], [2, 0, -1], [-3, -1, -1]]}}, "run_times": ["r²SCAN relaxation, force constants and local modes, in VASP, in the small cell (80 atoms): 2,933 s on 16 vCPUs (Intel Xeon).", "HSE06 relaxation and displacements, in VASP, in the small cell (80 atoms): 3,253 s on 32 vCPUs (AMD EPYC).", "PBEsol relaxation and displacements, in VASP, in the small cell (80 atoms): 543 s on 16 vCPUs (AMD EPYC).", "RPBE relaxation and displacements, in VASP, in the small cell (80 atoms): 894 s on 16 vCPUs (AMD EPYC).", "r²SCAN single point at another spin, in VASP, in the small cell (80 atoms): 485 s on 16 vCPUs (AMD EPYC)."]}